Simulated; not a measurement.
{"material": "R-3m Bi(0001) on P4/nmm SnO(001)", "family": "metals on semiconductors and insulators", "design": {"substrate": "SnO", "film": "Bi", "fit": 1}, "method": "One abrupt interface between two stoichiometric slabs in vacuum, at 0 K, with the film strained to the substrate. Indices are on the axes of each space group's standard setting. Each crystal was relaxed beforehand in r²SCAN+rVV10 in VASP. The learned potential PET-MAD ranked its faces and endings, and with D3 chose the arrangement, and but for magnetic metals and some other magnets set the film's thinning and inner displacements and each slab's far face, which DFT holds as they are. r²SCAN+rVV10 in our DFT code (PAW, 480 eV, dipole correction) relaxed up to 6 Å on each side of the interface, and the same atoms of each slab alone, for up to three pairs of endings. The values are those of the pair with the highest work of separation less the cost of its two cuts, which is the potential's less what the bare slabs gain in DFT. Band edges are those of the unstrained bulk crystals in HSE06, plus any spin–orbit shift from r²SCAN in VASP, lined up by the atoms' potentials in each slab's middle, and followed to the interface along any field there.", "check_against_measurements": {"summary": "The barriers were compared with published measurements on 249 pairs, whatever face was measured and with a pair's two barriers related by its measured gap, and were 0.45 eV off for electrons and 0.53 for holes (root mean square), with the largest misses on wide gaps. Their differences between two substrates under one metal beat predicting none, though for electrons only narrowly without the gaps of over 5 eV, but those between two metals on one substrate didn't: they were 0.44 eV off against 0.38, though 70% of those measured at 0.2 eV or more had the right sign. The works were compared with those of 62 pairs, mostly from liquid drops on ceramics or glass and then raised by 28% (the median by which the solid metals' calculated surface energies exceed their liquids' measured surface tensions), and were 0.76 J/m² too high on average, most of all on nitrides, SiC and diamond, and their differences were worse than predicting none (1.04 against 0.54 J/m²). The dipole is unchecked. Where two metals' barriers were calculated to differ by 0.65 eV or more, the measured difference was typically a third of that, so a ranking of metals is the calculation's, and may not hold in real contacts. The 25 electron barriers that were calculated at 0.6 eV or less, with 1.5 eV or more for holes, were 0.5 eV too low on average. About a fifth of the library was added after this comparison: most of its magnets, ordered alloys and semimetals, every crystal of over 24 atoms, and those with Pr, Nd or a noble gas. Eleven electron barriers with those metals, seven of them Cr's, were then 0.77 eV off, or 0.43 without Cr on BN, which was 2.2 eV too low. Three more were stopped unfinished.", "properties": {"electron barrier": {"bar": "missed, with an error in a change of substrate of 0.63 eV, against a bar of 0.40 and 1.31 for predicting no change", "least_change_taken_as_resolved": "0.65 eV"}, "hole barrier": {"bar": "missed, with an error in a change of substrate of 0.80 eV, against a bar of 0.40 and 1.71 for predicting no change", "least_change_taken_as_resolved": "0.8 eV"}}, "failed": {"a barrier's change between two metals on one substrate": "an error of 0.44 eV, against a bar of 0.40 and 0.38 for predicting no change", "work of separation": "an error in a change of 1.04 J/m², against a bar of 0.45 and 0.54 for predicting no change"}}, "known_limit": "Against measurements of liquid metals on crystals with a gap, this method's works of separation did worse than predicting no change. They are those of ideal, clean faces, and can be many times the measured ones, above all on diamond, SiC and nitrides.", "warnings": ["Nothing tests how far the two crystals would react in time, or whether this interface could be grown. Other faces, endings or oxygen contents can give very different values."], "caution": "Some of these results are doubtful; see the notes after them.", "substrate": {"formula": "SnO", "space_group": "P4/nmm", "lattice_lengths_A": [3.797, 3.797, 4.771], "face": "(001)", "cells_in_the_ending": 1, "outer_planes_before_relaxing": "Sn, O₂ at 1.2 Å, Sn at 2.3 Å", "on_the_relaxed_bare_face": "each element's outermost atom lies at a depth of 0.0 Å for Sn and 1.2 Å for O", "hse06_gap_eV": 0.24, "r2scan_rvv10_gap_without_spin_orbit_coupling_eV": -0.01, "spin_orbit_coupling_included": true, "bare_ionisation_energy_eV": 4.37, "bare_electron_affinity_eV": 4.13}, "film": {"formula": "Bi", "space_group": "R-3m", "lattice_lengths_A": [4.524, 4.524, 12.052], "face": "(0001)", "cells_in_the_ending": 1, "outer_planes_before_relaxing": "Bi, Bi at 1.6 Å", "note": "The lattice lengths are the unstrained crystal's, and the bare levels the strained film's.", "bare_work_function_eV": 4.07}, "fit": "5 cells of Bi(0001) on 6 of SnO(001), with [10-10] along [100], in 86.5 Å² and 150 atoms; the film is strained by +0.7% and −3.1% in the plane and +1.9% along its normal", "values": {"electron_barrier_eV": -0.13, "hole_barrier_eV": 0.38, "work_of_separation_J_per_m2": 0.34, "shortest_distance_across_A": 3.61, "interface_dipole_eV": 0.07}, "standard_errors": {"electron_barrier_eV": 0.2, "hole_barrier_eV": 0.2, "interface_dipole_eV": 0.2}, "definitions": {"electron_barrier_eV": "The substrate's conduction edge less the Fermi level.", "hole_barrier_eV": "The Fermi level less the substrate's valence edge.", "work_of_separation_J_per_m2": "The energy to part the interface into two relaxed slabs, with the film still strained.", "shortest_distance_across_A": "The shortest distance between an atom of the substrate and one of the film.", "interface_dipole_eV": "How far joining raises the film's levels against the substrate's, from where a common vacuum level puts them.", "standard_errors": "Rough allowances for tied endings, a field in a slab, charge in r²SCAN's bands or a semimetal's gap on the k-mesh. They aren't statistical, and leave out the method's own error."}, "search": ["the learned potential PET-MAD, with D3's dispersion, relaxed 32 placings, and has a work of separation of 0.32 J/m² for this one", "SnO ends, before relaxing and in one cell of its face, in Sn, O₂ at 1.2 Å, Sn at 2.3 Å", "Bi ends, before relaxing and in one cell of its face, in Bi, Bi at 1.6 Å"], "other_endings": [], "bonding": "shortest distance across 3.61 Å (Bi–Sn, the film's atom first); contacts within 1.17 times their covalent radii and 0.7 Å of both atoms' shortest: none", "structure": {"cell_A": [[-7.594, 0.0, 0.0], [-3.797, -11.392, 0.0], [0.0, 0.0, 48.0]], "symbols": "Sn O O Sn Sn O O Sn Sn O O Sn Sn O O Sn Sn O O Sn Sn O O Sn Sn O O Sn Sn O O Sn Sn O O Sn Sn O O Sn Sn O O Sn Sn O O Sn Sn O O Sn Sn O O Sn Sn O O Sn Sn O O Sn Sn O O Sn Sn O O Sn Sn O O Sn Sn O O Sn Sn O O Sn Sn O O Sn Sn O O Sn Sn O O Sn Sn O O Sn Sn O O Sn Sn O O Sn Sn O O Sn Sn O O Sn Sn O O Sn Bi Bi Bi Bi Bi Bi Bi Bi Bi Bi Bi Bi Bi Bi Bi Bi Bi Bi Bi Bi Bi Bi Bi Bi Bi Bi Bi Bi Bi Bi", "substrate_atoms": 120, "positions_from_the_learned_potential_A": [[-7.6, -5.69, 6.71], [-7.6, -7.59, 7.88], [-5.7, -5.69, 7.88], [-5.7, -7.59, 9.03], [-7.59, -5.7, 11.62], [-7.59, -7.59, 12.77], [-5.7, -5.7, 12.77], [-5.7, -7.59, 13.92], [-7.59, -5.7, 16.39], [-7.59, -7.59, 17.54], [-5.7, -5.7, 17.54], [-5.7, -7.59, 18.69], [-7.59, -5.7, 21.16], [-7.59, -7.59, 22.31], [-5.7, -5.7, 22.31], [-5.7, -7.59, 23.46], [-7.59, -5.69, 26.08], [-7.6, -7.59, 27.18], [-5.7, -5.7, 27.25], [-5.73, -7.61, 28.37], [-7.6, -1.9, 6.71], [-7.6, -3.79, 7.88], [-5.7, -1.9, 7.88], [-5.7, -3.79, 9.03], [-7.59, -1.9, 11.62], [-7.59, -3.8, 12.77], [-5.7, -1.9, 12.77], [-5.7, -3.8, 13.92], [-7.59, -1.9, 16.39], [-7.59, -3.8, 17.54], [-5.7, -1.9, 17.54], [-5.7, -3.8, 18.69], [-7.59, -1.9, 21.16], [-7.59, -3.8, 22.31], [-5.7, -1.9, 22.31], [-5.7, -3.8, 23.46], [-7.58, -1.89, 26.11], [-7.59, -3.79, 27.26], [-5.69, -1.91, 27.25], [-5.69, -3.8, 28.4], [-3.8, -5.69, 6.71], [-3.8, -7.59, 7.88], [-1.9, -5.69, 7.88], [-9.5, -7.59, 9.03], [-3.8, -5.7, 11.62], [-3.8, -7.59, 12.77], [-1.9, -5.7, 12.77], [-9.49, -7.59, 13.92], [-3.8, -5.7, 16.39], [-3.8, -7.59, 17.54], [-1.9, -5.7, 17.54], [-9.49, -7.59, 18.69], [-3.8, -5.7, 21.16], [-3.8, -7.59, 22.31], [-1.9, -5.7, 22.31], [-9.49, -7.59, 23.46], [-3.79, -5.71, 26.11], [-3.79, -7.61, 27.29], [-9.48, -5.69, 27.26], [-9.46, -7.61, 28.39], [-3.8, -1.9, 6.71], [-3.8, -3.79, 7.88], [-1.9, -1.9, 7.88], [-1.9, -3.79, 9.03], [-3.8, -1.9, 11.62], [-3.8, -3.8, 12.77], [-1.9, -1.9, 12.77], [-1.9, -3.8, 13.92], [-3.8, -1.9, 16.39], [-3.8, -3.8, 17.54], [-1.9, -1.9, 17.54], [-1.9, -3.8, 18.69], [-3.8, -1.9, 21.16], [-3.8, -3.8, 22.31], [-1.9, -1.9, 22.31], [-1.9, -3.8, 23.46], [-3.79, -1.92, 26.08], [-3.79, -3.81, 27.25], [-1.9, -1.9, 27.24], [-1.9, -3.79, 28.4], [-7.6, -9.49, 6.71], [-7.6, -11.39, 7.88], [-5.7, -9.49, 7.88], [-5.7, -11.39, 9.03], [-7.59, -9.49, 11.62], [-3.8, 0.0, 12.77], [-5.7, -9.49, 12.77], [-1.9, 0.0, 13.92], [-7.59, -9.49, 16.39], [-3.8, 0.0, 17.54], [-5.7, -9.49, 17.54], [-1.9, 0.0, 18.69], [-7.59, -9.49, 21.16], [-3.8, 0.0, 22.31], [-5.7, -9.49, 22.31], [-1.9, 0.0, 23.46], [-7.6, -9.5, 26.05], [-3.8, -0.01, 27.18], [-5.71, -9.5, 27.21], [-5.72, -11.38, 28.37], [-3.8, -9.49, 6.71], [-3.8, -11.39, 7.88], [-9.5, -9.49, 7.88], [-9.5, -11.39, 9.03], [-3.8, -9.49, 11.62], [0.0, 0.0, 12.77], [-9.49, -9.49, 12.77], [-5.7, 0.0, 13.92], [-3.8, -9.49, 16.39], [0.0, 0.0, 17.54], [-9.49, -9.49, 17.54], [-5.7, 0.0, 18.69], [-3.8, -9.49, 21.16], [0.0, 0.0, 22.31], [-9.49, -9.49, 22.31], [-5.7, 0.0, 23.46], [-3.79, -9.5, 26.1], [-11.37, -11.39, 27.28], [-9.48, -9.5, 27.24], [-5.65, -0.0, 28.39], [-5.36, -9.47, 41.29], [-2.79, -0.35, 39.66], [-0.19, -0.37, 37.08], [-5.22, -9.48, 35.46], [-6.36, -2.68, 32.92], [-7.62, -0.4, 31.33], [-5.36, -0.36, 41.29], [-6.59, -2.63, 39.66], [-3.99, -2.65, 37.08], [-5.23, -0.37, 35.46], [-2.57, -4.89, 32.92], [-3.8, -2.62, 31.28], [-5.36, -4.91, 41.29], [-6.59, -7.19, 39.66], [-3.99, -7.2, 37.08], [-5.23, -4.92, 35.46], [-10.13, -9.49, 32.88], [-3.82, -7.17, 31.33], [-1.56, -2.63, 41.29], [-2.79, -4.91, 39.66], [-7.78, -4.92, 37.08], [-1.42, -2.64, 35.46], [-6.39, -7.23, 32.93], [-7.6, -4.95, 31.28], [-9.15, -7.19, 41.29], [-10.38, -9.47, 39.66], [-7.78, -9.48, 37.08], [-9.02, -7.2, 35.46], [-2.6, -0.35, 32.93], [-7.58, -9.49, 31.23]], "relaxed_positions_A": [[-7.6, -5.69, 6.71], [-7.6, -7.59, 7.88], [-5.7, -5.69, 7.88], [-5.7, -7.59, 9.03], [-7.59, -5.7, 11.62], [-7.59, -7.59, 12.77], [-5.7, -5.7, 12.77], [-5.7, -7.59, 13.92], [-7.59, -5.7, 16.39], [-7.59, -7.59, 17.54], [-5.7, -5.7, 17.54], [-5.7, -7.59, 18.69], [-7.59, -5.7, 21.16], [-7.59, -7.59, 22.31], [-5.7, -5.7, 22.31], [-5.7, -7.59, 23.46], [-7.59, -5.68, 25.98], [-7.6, -7.59, 27.09], [-5.7, -5.7, 27.14], [-5.73, -7.6, 28.29], [-7.6, -1.9, 6.71], [-7.6, -3.79, 7.88], [-5.7, -1.9, 7.88], [-5.7, -3.79, 9.03], [-7.59, -1.9, 11.62], [-7.59, -3.8, 12.77], [-5.7, -1.9, 12.77], [-5.7, -3.8, 13.92], [-7.59, -1.9, 16.39], [-7.59, -3.8, 17.54], [-5.7, -1.9, 17.54], [-5.7, -3.8, 18.69], [-7.59, -1.9, 21.16], [-7.59, -3.8, 22.31], [-5.7, -1.9, 22.31], [-5.7, -3.8, 23.46], [-7.59, -1.89, 26.01], [-7.59, -3.79, 27.14], [-5.69, -1.9, 27.15], [-5.69, -3.8, 28.3], [-3.8, -5.69, 6.71], [-3.8, -7.59, 7.88], [-1.9, -5.69, 7.88], [-9.5, -7.59, 9.03], [-3.8, -5.7, 11.62], [-3.8, -7.59, 12.77], [-1.9, -5.7, 12.77], [-9.49, -7.59, 13.92], [-3.8, -5.7, 16.39], [-3.8, -7.59, 17.54], [-1.9, -5.7, 17.54], [-9.49, -7.59, 18.69], [-3.8, -5.7, 21.16], [-3.8, -7.59, 22.31], [-1.9, -5.7, 22.31], [-9.49, -7.59, 23.46], [-3.79, -5.71, 26.01], [-3.79, -7.61, 27.19], [-9.48, -5.7, 27.15], [-9.45, -7.6, 28.3], [-3.8, -1.9, 6.71], [-3.8, -3.79, 7.88], [-1.9, -1.9, 7.88], [-1.9, -3.79, 9.03], [-3.8, -1.9, 11.62], [-3.8, -3.8, 12.77], [-1.9, -1.9, 12.77], [-1.9, -3.8, 13.92], [-3.8, -1.9, 16.39], [-3.8, -3.8, 17.54], [-1.9, -1.9, 17.54], [-1.9, -3.8, 18.69], [-3.8, -1.9, 21.16], [-3.8, -3.8, 22.31], [-1.9, -1.9, 22.31], [-1.9, -3.8, 23.46], [-3.79, -1.92, 25.98], [-3.79, -3.81, 27.14], [-1.9, -1.9, 27.15], [-1.89, -3.8, 28.3], [-7.6, -9.49, 6.71], [-7.6, -11.39, 7.88], [-5.7, -9.49, 7.88], [-5.7, -11.39, 9.03], [-7.59, -9.49, 11.62], [-3.8, 0.0, 12.77], [-5.7, -9.49, 12.77], [-1.9, 0.0, 13.92], [-7.59, -9.49, 16.39], [-3.8, 0.0, 17.54], [-5.7, -9.49, 17.54], [-1.9, 0.0, 18.69], [-7.59, -9.49, 21.16], [-3.8, 0.0, 22.31], [-5.7, -9.49, 22.31], [-1.9, 0.0, 23.46], [-7.6, -9.5, 25.96], [-3.8, -0.01, 27.09], [-5.71, -9.49, 27.13], [-5.73, -11.39, 28.29], [-3.8, -9.49, 6.71], [-3.8, -11.39, 7.88], [-9.5, -9.49, 7.88], [-9.5, -11.39, 9.03], [-3.8, -9.49, 11.62], [0.0, 0.0, 12.77], [-9.49, -9.49, 12.77], [-5.7, 0.0, 13.92], [-3.8, -9.49, 16.39], [0.0, 0.0, 17.54], [-9.49, -9.49, 17.54], [-5.7, 0.0, 18.69], [-3.8, -9.49, 21.16], [0.0, 0.0, 22.31], [-9.49, -9.49, 22.31], [-5.7, 0.0, 23.46], [-3.79, -9.5, 26.02], [-11.39, -11.39, 27.19], [-9.48, -9.5, 27.14], [-5.66, -0.0, 28.3], [-5.34, -9.46, 41.26], [-2.78, -0.35, 39.63], [-0.18, -0.36, 37.05], [-5.2, -9.48, 35.43], [-6.37, -2.7, 32.93], [-7.65, -0.42, 31.34], [-5.34, -0.35, 41.26], [-6.58, -2.63, 39.63], [-3.98, -2.64, 37.05], [-5.21, -0.36, 35.43], [-2.58, -4.88, 32.93], [-3.8, -2.59, 31.3], [-5.34, -4.91, 41.26], [-6.58, -7.18, 39.63], [-3.98, -7.2, 37.05], [-5.2, -4.92, 35.43], [-10.16, -9.49, 32.88], [-3.85, -7.16, 31.34], [-1.55, -2.63, 41.26], [-2.78, -4.91, 39.63], [-7.77, -4.92, 37.05], [-1.41, -2.64, 35.43], [-6.4, -7.24, 32.98], [-7.61, -4.99, 31.3], [-9.14, -7.19, 41.26], [-10.37, -9.46, 39.63], [-7.77, -9.48, 37.05], [-9.01, -7.2, 35.42], [-2.61, -0.34, 32.98], [-7.57, -9.49, 31.26]], "largest_force_eV_per_A": 0.02}, "notes_on_the_results": {"warnings": ["r²SCAN all but closes SnO's gap, so its edges are less sure.", "The Fermi level has reached r²SCAN's own conduction band, whose carriers hold it back, so the barriers are less sure. The edges are read just behind the relaxed atoms.", "A negative barrier's size isn't reliable, since the edges were corrected after the charge had settled, and the k-mesh misses the band's extremum. It means that there is little or no barrier, and that the other is about the gap.", "Bi has few states at its Fermi level, which its faces, strain or doping can therefore move, and it's calculated without spin–orbit coupling."]}, "run_times": ["structure search with the learned potential PET-MAD and D3 (150 atoms): 322 s on 16 vCPUs (AMD EPYC).", "r²SCAN+rVV10 potentials and edges of a bulk crystal in our DFT code (4 atoms): 7 s on 16 vCPUs (Intel Xeon).", "HSE06 band edges of a bulk crystal in our DFT code (4 atoms): 8 s on 16 vCPUs (AMD EPYC).", "r²SCAN+rVV10 relaxation of a slab in our DFT code, 3 runs (30 to 150 atoms): 47 to 696 s each on 16 vCPUs (Intel Xeon).", "r²SCAN+rVV10 single point of a slab in our DFT code, 2 runs (120 to 150 atoms): 425 to 801 s each on 60 vCPUs (Intel Xeon).", "r²SCAN+rVV10 single point of a slab in our DFT code (30 atoms): 87 s on 16 vCPUs (Intel Xeon)."]}